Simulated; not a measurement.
{"formula": "FrNbS4", "space_group": "C2/c", "property": "effective masses", "method": {"name": "r²SCAN+rVV10 without spin–orbit coupling or phonons, as the bare bands' conductivity masses, averaged over each edge's carriers at 300 K", "program": "The DFT code and BoltzTraP2 26.3.1", "known_error": "In our tests against HSE06 with spin–orbit coupling, r²SCAN's mean masses were 8% off for the electrons of 12 semiconductors and 13% off for the holes of nine, which were mostly too light."}, "notes": ["A carrier's mass is the harmonic mean over directions.", "The distance to the next band is the least at one k-point, among the states within 0.1 eV of the edge.", "Coordinates of k are in the reciprocal axes of the conventional cell.", "The remaining notes are on the crystal's structure and ground state.", "Nearly all the compounds of Fr from which the hull is built are copies of like elements' compounds, so a missing competing phase is likelier than usual.", "The gap in r²SCAN+rVV10 is typically 20 to 30% too narrow, by our tests."], "caution": "The crystal's structure or ground state is in some doubt; see the notes after the results.", "structure": {"cell": {"a": 8.422, "b": 14.618, "c": 6.559, "beta": 89.83}, "sites": [["Fr", "4e", 0, 0.1328, 0.25], ["Nb", "4e", 0, 0.5532, 0.25], ["S", "8f", 0.0835, 0.2989, 0.6346], ["S", "8f", 0.1937, 0.4917, 0.4677]], "relaxed_in": "r²SCAN+rVV10", "starting_structure": "a guess, made by putting other elements into another crystal's structure, with its cell estimated from like compounds, by learned potentials and a fit to DFT's volumes"}, "values": {"electron_mass_mₑ": 1.1, "electron_masses_by_direction_mₑ": {"at 9° from c": 0.45, "at 9° from the normal to the bc plane": 2.2, "along b": 15}, "electron_density_of_states_mass_mₑ": 1.9, "effective_density_of_conduction_states_at_300_K_per_cm3": 6.5e+19, "conduction_bottom_at": "zone-boundary point k = (0, 1, 0)", "distance_to_the_next_conduction_band_eV": 0.95, "hole_mass_mₑ": 2.8, "hole_masses_by_direction_mₑ": {"along c": 0.99, "along b": 38, "along a": 45}, "hole_density_of_states_mass_mₑ": 7.8, "effective_density_of_valence_states_at_300_K_per_cm3": 5.4e+20, "valence_top_at": "zone-boundary point k = (0, 1, 0)", "distance_to_the_next_valence_band_eV": 0.01}, "ground_state": {"method": "r²SCAN+rVV10", "program": "dft", "energy_above_hull_meV_per_atom": 75, "magnetic_order": "none"}, "notes_on_the_results": {"notes": ["The remaining notes are on the crystal's structure and ground state.", "Started from a learned potential's guess instead, DFT relaxes the crystal into another form, with space group C2/c and 29.96 Å³ per atom, which is 26 meV per atom lower, and which the energy above the hull doesn't count."]}, "run_times": {"this_property": ["r²SCAN+rVV10 single point with band energies, 6 runs (12 atoms, 24 k-points): from 14 s (bands at 42 k-points) to 64 s (bands at 267 k-points) on 16 vCPUs (Intel Xeon), summing to 4.6 min.", "r²SCAN+rVV10 single point with band energies (12 atoms, 24 k-points, bands at 1 k-point): 42 s on 4 vCPUs (Intel Xeon).", "BoltzTraP2, band interpolation and Boltzmann transport (12 atoms, 5 bands, 811 irreducible k-points): 14 s on 4 vCPUs (AMD EPYC).", "Together these used 78 vCPU-minutes."]}}